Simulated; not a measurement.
{"series": "Adsorption of compounds of Ti on fluorinated bixbyite In₂O₃(111), with 3.4 bridging F per nm²", "what_changes": "the ligands", "about": "These values are gathered from the members' own records, and the series may have further members that aren't given here. A pair of members is compared in the methods that have both. The methods disagree on it if two put it in opposite orders, each by more than any stated margin, and it's otherwise too close to tell if one is within that margin. Signs are counted likewise. A percentage is null where the mean size is within the margin. Agreement between methods doesn't show that they're right.", "quantities": [{"quantity": "adsorption energy, in eV", "methods_and_checks": ["Plane-wave PAW DFT, with one adsorbate in a periodic slab's cell. A learned potential proposed the poses, r²SCAN+rVV10 relaxed the best, and the other functionals took its lowest structure, which they relaxed again on metals and left as it was elsewhere, so another form may be lower in them. Each value is for the lowest structure found in which the adsorbate stays whole, counted from the clean slab and the free adsorbate, and is negative for binding. A member that reacted in every start, or in effect in its lowest structure, is missing. Reactions weren't searched for and no barrier was calculated, so a member with no remark on a lower product may be only metastable too. Members can also differ in their cell, as each one's coverage shows, and unlike surfaces in their slab's thickness and in how fully they're ended."], "members": [{"member": "TiCl4", "note": "0.6 per nm²; Ti bonded to the surface's O at 1.93 Å, with 2 In–O and 3 In–F bonds of the slab opened; its class is unchecked against measurements", "r²SCAN+rVV10": -2.18, "rev-vdW-DF2": -1.55, "RPBE-D3": -1.3, "HSE06-D3": -2.39, "ωB97M-V": -2.21}, {"member": "Ti(NMe2)4", "note": "0.6 per nm²; Ti bonded to the surface's F at 1.98 Å, with 1 In–F bond of the slab opened; its class is unchecked against measurements", "r²SCAN+rVV10": -2.7, "rev-vdW-DF2": -2.05, "RPBE-D3": -1.98, "HSE06-D3": -2.64, "ωB97M-V": -2.78}, {"member": "Ti(OiPr)4", "note": "0.6 per nm²; Ti bonded to the surface's O at 2.10 Å, with 1 In–F bond of the slab opened; its class is unchecked against measurements", "r²SCAN+rVV10": -2.92, "rev-vdW-DF2": -2.23, "RPBE-D3": -1.91, "HSE06-D3": -2.85, "ωB97M-V": -2.97}], "agreement": {"margin": 0.05, "all methods": {"on_each_member's_sign": {"agree": 3, "disagree": 0}, "on_each_pair's_order": {"agree": 2, "disagree": 1}}, "rev-vdW-DF2 against r²SCAN+rVV10": {"on_each_member's_sign": {"agree": 3, "disagree": 0}, "on_each_pair's_order": {"agree": 3, "disagree": 0}, "mean_difference": 0.657, "mean_absolute_difference_as_percent_of_the_mean_size": 25.3, "mean_absolute_difference_in_changes_between_members_as_percent_of_their_mean_size": 8.1}, "RPBE-D3 against r²SCAN+rVV10": {"on_each_member's_sign": {"agree": 3, "disagree": 0}, "on_each_pair's_order": {"agree": 2, "disagree": 1}, "mean_difference": 0.87, "mean_absolute_difference_as_percent_of_the_mean_size": 33.5, "mean_absolute_difference_in_changes_between_members_as_percent_of_their_mean_size": 39.2}, "HSE06-D3 against r²SCAN+rVV10": {"on_each_member's_sign": {"agree": 3, "disagree": 0}, "on_each_pair's_order": {"agree": 3, "disagree": 0}, "mean_difference": -0.0267, "mean_absolute_difference_as_percent_of_the_mean_size": 4.4, "mean_absolute_difference_in_changes_between_members_as_percent_of_their_mean_size": 37.8}, "ωB97M-V against r²SCAN+rVV10": {"on_each_member's_sign": {"agree": 3, "disagree": 0}, "on_each_pair's_order": {"agree": 3, "disagree": 0}, "mean_difference": -0.0533, "mean_absolute_difference_as_percent_of_the_mean_size": 2.1, "mean_absolute_difference_in_changes_between_members_as_percent_of_their_mean_size": 6.8}}}]}